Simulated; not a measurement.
{"series": "Single impacts of Xe at 25 eV on monoclinic HfO₂(-111), along the normal, aimed at a point 0.1 Å from the highest atom of the first element in the host's formula", "what_changes": "the surface's ending or coverage, and with it the atoms at the aim", "about": "These values are gathered from the members' own records, and the series may have further members that aren't given here. A pair of members is compared in the methods that have both. The methods disagree on it if two put it in opposite orders, each by more than any stated margin, and it's otherwise too close to tell if one is within that margin. Signs are counted likewise. A percentage is null where the mean size is within the margin. Agreement between methods doesn't show that they're right.", "quantities": [{"quantity": "the share of its energy that the projectile takes away, in %", "methods_and_checks": ["Each value is from one trajectory of a neutral atom into a slab at rest, by Born–Oppenheimer dynamics in VASP in the functional that is named. It hasn't been checked against measurements. The periodic cells are small, which can change what leaves and the damage. Such cells were tested against much larger ones with Ar, on a learned potential. Where either cell lost an atom off its top, both lost as many in about 70%. The counts of broken bonds differed by 28% of their mean. Bonds are judged by distance."], "members": [{"member": "bare monoclinic HfO₂(-111)", "note": "In r²SCAN: The Xe is reflected, and keeps 2.53 eV (10.1% of its energy). Nothing else leaves within 493 fs. No bond is left broken or new. Its own record lists a doubt.", "r²SCAN": 10.1}, {"member": "fluorinated monoclinic HfO₂(-111), with 18.3 F per nm²", "note": "In r²SCAN: The Xe is reflected, and keeps 1.30 eV (5.2% of its energy). Nothing else leaves within 426 fs. Once relaxed, atoms of the slab that have moved by over 1 Å: 3 F (the deepest began 0.7 Å beneath the host's top), of which 1 took a like atom's place. The furthest move is 2.68 Å. Bonds between its remaining atoms that are broken: 6 Hf–F. New ones: 4 Hf–F and 1 Hf–O (2.17 to 2.43 Å). Its own record lists a doubt.", "r²SCAN": 5.2}]}, {"quantity": "the projectile's greatest depth beneath the top layer of Hf atoms, in Å", "methods_and_checks": ["Each value is from one trajectory of a neutral atom into a slab at rest, by Born–Oppenheimer dynamics in VASP in the functional that is named. It hasn't been checked against measurements. That layer's height is the one above which the slab at rest has about one such atom per 30 Å²."], "members": [{"member": "bare monoclinic HfO₂(-111)", "note": "Its highest Hf, which is bonded to 6 O, lies 0.3 Å above that layer, and its highest atom of any kind 1.2 Å. Its own record lists a doubt.", "r²SCAN": -1.96}, {"member": "fluorinated monoclinic HfO₂(-111), with 18.3 F per nm²", "note": "Its highest Hf, which is bonded to 3 O and 5 F, lies 0.3 Å above that layer, and its highest atom of any kind 2.1 Å. Its own record lists a doubt.", "r²SCAN": -1.96}]}, {"quantity": "the greatest kinetic energy of any of the slab's atoms, in eV", "methods_and_checks": ["Each value is from one trajectory of a neutral atom into a slab at rest, by Born–Oppenheimer dynamics in VASP in the functional that is named. It hasn't been checked against measurements."], "members": [{"member": "bare monoclinic HfO₂(-111)", "note": "Its own record lists a doubt.", "r²SCAN": 14.96}, {"member": "fluorinated monoclinic HfO₂(-111), with 18.3 F per nm²", "note": "Its own record lists a doubt.", "r²SCAN": 7.47}]}, {"quantity": "the potential energy at the step with the greatest force on the projectile, in eV", "methods_and_checks": ["Single points in VASP on structures from one r²SCAN trajectory for each member, counted from the slab at rest and the projectile far away. All the methods share those structures, and what an impact leaves is partly chance, so their agreement doesn't make a jump between members a trend. No such energy has been checked against a measurement."], "members": [{"member": "bare monoclinic HfO₂(-111)", "note": "Its own record lists a doubt.", "r²SCAN": 16.31, "r²SCAN+rVV10": 16.03, "PBEsol": 15.35, "RPBE": 17.07}, {"member": "fluorinated monoclinic HfO₂(-111), with 18.3 F per nm²", "note": "Its own record lists a doubt.", "r²SCAN": 13.12, "r²SCAN+rVV10": 12.74, "PBEsol": 12.16, "RPBE": 14.04}], "agreement": {"margin": 0.2, "all methods": {"on_each_member's_sign": {"agree": 2, "disagree": 0}, "on_each_pair's_order": {"agree": 1, "disagree": 0}}, "r²SCAN+rVV10 against r²SCAN": {"on_each_member's_sign": {"agree": 2, "disagree": 0}, "on_each_pair's_order": {"agree": 1, "disagree": 0}, "mean_difference": -0.33, "mean_absolute_difference_as_percent_of_the_mean_size": 2.2, "mean_absolute_difference_in_changes_between_members_as_percent_of_their_mean_size": 3.1}, "PBEsol against r²SCAN": {"on_each_member's_sign": {"agree": 2, "disagree": 0}, "on_each_pair's_order": {"agree": 1, "disagree": 0}, "mean_difference": -0.96, "mean_absolute_difference_as_percent_of_the_mean_size": 6.5, "mean_absolute_difference_in_changes_between_members_as_percent_of_their_mean_size": 0.0}, "RPBE against r²SCAN": {"on_each_member's_sign": {"agree": 2, "disagree": 0}, "on_each_pair's_order": {"agree": 1, "disagree": 0}, "mean_difference": 0.84, "mean_absolute_difference_as_percent_of_the_mean_size": 5.7, "mean_absolute_difference_in_changes_between_members_as_percent_of_their_mean_size": 5.0}}}]}